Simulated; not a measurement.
{"material": "P6₃/mmc Cr₂AlC(0001) on Cmcm La₃TaO₇(110)", "family": "metals on semiconductors and insulators", "design": {"substrate": "La3TaO7", "film": "Cr2AlC", "fit": 1}, "method": "One abrupt interface between two stoichiometric slabs in vacuum, at 0 K, with the film strained to the substrate. Each crystal was relaxed beforehand in r²SCAN+rVV10 in VASP. The learned potential PET-MAD ranked its faces and endings, and with D3 chose the arrangement, and but for a ferromagnet set the film's thinning and inner displacements and each slab's far face, which DFT holds as they are. r²SCAN+rVV10 in our DFT code (PAW, 480 eV, dipole correction) relaxed up to 6 Å on each side of the interface, and the same atoms of each slab alone, for up to three pairs of endings. The values are those of the pair with the highest work of separation less what its two cuts cost in the potential. Band edges are those of the unstrained bulk crystals in HSE06, plus any spin–orbit shift from r²SCAN in VASP, lined up by the atoms' potentials in each slab's middle, and followed to the interface along any field there.", "check_against_measurements": {"summary": "The barriers were compared with published measurements on 249 pairs, whatever face was measured and with a pair's two barriers related by its measured gap, and were 0.45 eV off for electrons and 0.53 for holes (root mean square), with the largest misses on wide gaps. Their differences between two substrates under one metal beat predicting none, though for electrons only narrowly without the gaps of over 5 eV, but those between two metals on one substrate didn't: they were 0.44 eV off against 0.38, though 70% of those measured at 0.2 eV or more had the right sign. The works were compared with those of 62 pairs, mostly from liquid drops on ceramics or glass and then raised by 28% (the median by which the solid metals' calculated surface energies exceed their liquids' measured surface tensions), and were 0.76 J/m² too high on average, most of all on nitrides, SiC and diamond, and their differences were worse than predicting none (1.04 against 0.54 J/m²). The dipole is unchecked. Where two metals' barriers were calculated to differ by 0.65 eV or more, the measured difference was typically a third of that, so a ranking of metals is the calculation's, and may not hold in real contacts. The 25 electron barriers that were calculated at 0.6 eV or less, with 1.5 eV or more for holes, were 0.5 eV too low on average. About a fifth of the library was added after this comparison: most of its magnets, ordered alloys and semimetals, every crystal of over 24 atoms, and those with Pr, Nd or a noble gas. Eleven electron barriers with those metals, seven of them Cr's, were then 0.77 eV off, or 0.43 without Cr on BN, which was 2.2 eV too low. Three more were stopped unfinished.", "properties": {"electron barrier": {"bar": "missed, with an error in a change of substrate of 0.63 eV, against a bar of 0.40 and 1.31 for predicting no change", "least_change_taken_as_resolved": "0.65 eV"}, "hole barrier": {"bar": "missed, with an error in a change of substrate of 0.80 eV, against a bar of 0.40 and 1.71 for predicting no change", "least_change_taken_as_resolved": "0.8 eV"}}, "failed": {"a barrier's change between two metals on one substrate": "an error of 0.44 eV, against a bar of 0.40 and 0.38 for predicting no change", "work of separation": "an error in a change of 1.04 J/m², against a bar of 0.45 and 0.54 for predicting no change"}}, "known_limit": "An outer plane is only partly filled on La₃TaO₇(110) (which keeps La of a plane of La₂). Such a face's bare levels may be far from a real surface's, and so may the line-up where the crystals hardly bond. Against measurements of liquid metals on crystals with a gap, this method's works of separation did worse than predicting no change. They are those of ideal, clean faces, and can be many times the measured ones, above all on diamond, SiC and nitrides. Where a line on other endings gives only their values, their warnings weren't printed. Such an ending may have a field, charge in its bands, next to no gap or rearranged atoms, as about half of those in a test of junctions did.", "warnings": ["Nothing tests whether the two crystals would react, or whether this interface could be grown. Other faces, endings or oxygen contents can give very different values."], "substrate": {"formula": "La3TaO7", "space_group": "Cmcm", "lattice_lengths_A": [11.17, 7.529, 7.749], "face": "(110)", "cells_in_the_ending": 1, "outer_planes_before_relaxing": "O, La at 0.7 Å, La at 1.1 Å, O₃ at 1.8 Å", "hse06_gap_eV": 4.93, "spin_orbit_coupling_included": true, "bare_ionisation_energy_eV": 5.67, "bare_electron_affinity_eV": 0.74}, "film": {"formula": "Cr2AlC", "space_group": "P6_3/mmc", "lattice_lengths_A": [2.824, 2.824, 12.603], "face": "(0001)", "cells_in_the_ending": 1, "outer_planes_before_relaxing": "Cr, C at 1.1 Å, Cr at 2.1 Å", "bare_work_function_eV": 4.63}, "fit": "14 cells of Cr₂AlC(0001) on 2 of La₃TaO₇(110), with [5-4-10] along [001], in 104.4 Å² and 244 atoms; the film is strained by +4.1% and +3.7% in the plane and −3.1% along its normal", "values": {"electron_barrier_eV": 2.1, "hole_barrier_eV": 2.82, "work_of_separation_J_per_m2": 1.38, "shortest_distance_across_A": 2.02, "interface_dipole_eV": 1.78}, "standard_errors": {}, "definitions": {"electron_barrier_eV": "The substrate's conduction edge less the Fermi level.", "hole_barrier_eV": "The Fermi level less the substrate's valence edge.", "work_of_separation_J_per_m2": "The energy to part the interface into two relaxed slabs, with the film still strained.", "shortest_distance_across_A": "The shortest distance between an atom of the substrate and one of the film.", "interface_dipole_eV": "How far joining raises the film's levels against the substrate's, from where a common vacuum level puts them."}, "search": ["the learned potential PET-MAD, with D3's dispersion, relaxed 120 placings of 6 pairs of endings, and has a work of separation of 1.28 J/m² for this one", "La₃TaO₇ ends, before relaxing and in one cell of its face, in O, La at 0.7 Å, La at 1.1 Å, O₃ at 1.8 Å", "Cr₂AlC ends, before relaxing and in one cell of its face, in Cr, C at 1.1 Å, Cr at 2.1 Å"], "other_endings": ["in the same DFT with Cr₂AlC ending in Al, Cr at 2.1 Å, which ranks 0.14 J/m² behind: electron barrier 1.91 eV, hole barrier 3.02 eV, dipole +1.87 eV and work of separation 1.25 J/m²", "in the same DFT with La₃TaO₇ ending in O, La at 0.5 Å, La at 1.0 Å, O at 1.6 Å and Cr₂AlC ending in Al, Cr at 2.1 Å, which ranks 0.30 J/m² behind: electron barrier 2.07 eV, hole barrier 2.86 eV, dipole +2.06 eV and work of separation 1.23 J/m²"], "bonding": "shortest distance across 2.02 Å (Cr–O, the film's atom first); contacts within 1.17 times their covalent radii and 0.7 Å of both atoms' shortest: Cr–O 5.7 per nm² at 2.02–2.08 Å, Cr–La 4.8 per nm² at 3.49–3.82 Å", "structure": {"cell_A": [[0.0, 7.749, 0.0], [-13.471, 0.0, 0.0], [0.0, 0.0, 46.08]], "symbols": "O La La O O O O O O La Ta Ta La O O O O O O O La La La La O O O O O O O La Ta Ta La O O O O O O O La La La La O O O O O O O La Ta Ta La O O O O O O La La O O La La O O O O O O La Ta Ta La O O O O O O O La La La La O O O O O O O La Ta Ta La O O O O O O O La La La La O O O O O O O La Ta Ta La O O O O O O La La O Al Cr C Cr Al Cr C Cr Al Cr C Cr Al Cr C Cr Al Cr C Cr Al Cr C Cr Al Cr C Cr Al Cr C Cr Al Cr C Cr Al Cr C Cr Al Cr C Cr Al Cr C Cr Al Cr C Cr Al Cr C Cr Al Cr C Cr Al Cr C Cr Al Cr C Cr Al Cr C Cr Al Cr C Cr Al Cr C Cr Al Cr C Cr Al Cr C Cr Al Cr C Cr Al Cr C Cr Al Cr C Cr Al Cr C Cr Al Cr C Cr Al Cr C Cr", "substrate_atoms": 132, "positions_from_the_learned_potential_A": [[-4.43, 1.43, 6.89], [-5.56, 0.0, 7.9], [-2.73, 2.03, 8.15], [-0.51, 1.35, 8.53], [-3.08, 4.16, 9.04], [-3.39, 7.59, 8.94], [-4.13, 1.98, 10.37], [-5.71, 4.25, 10.56], [-5.7, 7.42, 10.4], [-0.93, 5.77, 10.59], [-3.76, 0.01, 10.84], [-3.81, 3.9, 10.79], [-6.82, 1.97, 10.85], [-1.81, 3.63, 11.3], [-1.85, 0.26, 11.24], [-3.49, 5.85, 11.24], [-4.07, 3.63, 12.77], [-4.16, 0.29, 12.74], [-0.6, 5.84, 12.79], [-0.37, 1.94, 13.21], [-5.04, 5.81, 13.4], [-1.68, 0.0, 13.86], [-1.68, 3.87, 13.86], [-5.05, 1.94, 14.31], [-2.99, 5.81, 14.51], [-2.78, 1.94, 14.83], [-5.94, 4.14, 15.04], [-5.94, 7.48, 15.04], [-6.59, 1.94, 16.57], [-1.51, 4.14, 16.6], [-1.51, 7.48, 16.6], [-3.37, 5.81, 16.81], [-6.31, 0.0, 16.98], [-6.31, 3.87, 16.98], [-2.52, 1.94, 17.15], [-4.38, 3.61, 17.36], [-4.38, 0.27, 17.36], [-6.04, 5.81, 17.38], [-6.68, 3.61, 18.92], [-6.68, 0.27, 18.92], [-3.11, 5.81, 19.13], [-2.9, 1.94, 19.45], [-0.84, 5.81, 19.64], [-4.21, 0.0, 20.1], [-4.21, 3.87, 20.1], [-0.85, 1.94, 20.56], [-5.55, 5.77, 20.78], [-5.29, 1.98, 21.18], [-1.74, 4.15, 21.25], [-1.83, 7.52, 21.18], [-2.42, 1.97, 22.8], [-4.04, 4.12, 22.79], [-4.09, 7.5, 22.6], [-5.82, 5.86, 23.08], [-2.09, 7.74, 23.16], [-2.14, 3.89, 23.14], [-4.98, 1.85, 23.4], [-0.19, 3.48, 23.57], [-0.19, 0.36, 23.38], [-1.71, 5.84, 23.51], [-2.4, 3.85, 25.11], [-2.87, 0.18, 24.9], [-5.36, 5.44, 25.36], [-3.24, 5.93, 25.96], [-7.02, 4.1, 26.1], [-1.25, 5.19, 27.55], [-11.17, 1.43, 6.89], [-12.29, 0.0, 7.9], [-9.46, 2.03, 8.15], [-7.25, 1.35, 8.53], [-9.82, 4.16, 9.04], [-10.12, 7.59, 8.94], [-10.87, 1.98, 10.37], [-12.45, 4.25, 10.56], [-12.44, 7.42, 10.4], [-7.66, 5.77, 10.59], [-10.5, 0.01, 10.84], [-10.55, 3.9, 10.79], [-0.09, 1.97, 10.85], [-8.54, 3.63, 11.3], [-8.59, 0.26, 11.24], [-10.23, 5.85, 11.24], [-10.8, 3.63, 12.77], [-10.89, 0.29, 12.74], [-7.34, 5.84, 12.79], [-7.11, 1.94, 13.21], [-11.78, 5.81, 13.4], [-8.42, 0.0, 13.86], [-8.42, 3.87, 13.86], [-11.79, 1.94, 14.31], [-9.73, 5.81, 14.51], [-9.51, 1.94, 14.83], [-12.67, 4.14, 15.04], [-12.67, 7.48, 15.04], [-13.32, 1.94, 16.57], [-8.25, 4.14, 16.6], [-8.25, 7.48, 16.6], [-10.1, 5.81, 16.81], [-13.05, 0.0, 16.98], [-13.05, 3.87, 16.98], [-9.26, 1.94, 17.15], [-11.11, 3.61, 17.36], [-11.11, 0.27, 17.36], [-12.77, 5.81, 17.38], [-13.42, 3.61, 18.92], [-13.42, 0.27, 18.92], [-9.85, 5.81, 19.13], [-9.63, 1.94, 19.45], [-7.57, 5.81, 19.64], [-10.94, 0.0, 20.1], [-10.94, 3.87, 20.1], [-7.58, 1.94, 20.56], [-12.3, 5.74, 20.79], [-12.01, 1.98, 21.16], [-8.42, 4.18, 21.31], [-8.57, 7.53, 21.18], [-9.13, 1.98, 22.81], [-10.76, 4.12, 22.81], [-10.83, 7.48, 22.55], [-12.58, 5.82, 23.08], [-8.82, 7.73, 23.15], [-8.86, 3.89, 23.2], [-11.67, 1.82, 23.37], [-6.92, 3.53, 23.72], [-6.93, 0.38, 23.35], [-8.41, 5.87, 23.54], [-9.19, 3.97, 25.15], [-9.73, 0.23, 24.83], [-12.24, 5.29, 25.38], [-10.2, 6.02, 25.95], [-0.24, 3.69, 26.0], [-8.41, 5.59, 27.6], [-10.42, 3.49, 39.19], [-9.14, 2.38, 37.08], [-10.74, 1.83, 36.07], [-10.42, 3.49, 35.03], [-9.15, 2.37, 32.98], [-10.47, 3.5, 30.92], [-10.74, 1.85, 29.88], [-9.12, 2.41, 28.97], [-8.5, 5.7, 39.19], [-7.21, 4.59, 37.08], [-8.82, 4.04, 36.07], [-8.5, 5.7, 35.03], [-7.2, 4.58, 32.99], [-8.51, 5.73, 31.01], [-8.82, 4.0, 30.04], [-7.33, 4.68, 29.02], [-9.46, 0.72, 39.19], [-8.18, 7.36, 37.08], [-9.78, 6.81, 36.07], [-9.46, 0.72, 35.03], [-8.17, 7.39, 32.98], [-9.42, 0.74, 30.88], [-9.82, 6.84, 29.91], [-8.2, 7.12, 28.91], [-5.61, 5.15, 39.19], [-4.33, 4.04, 37.08], [-5.93, 3.49, 36.07], [-5.61, 5.15, 35.03], [-4.33, 4.03, 32.99], [-5.58, 5.14, 30.94], [-5.96, 3.52, 29.89], [-4.36, 4.05, 28.96], [-6.57, 0.17, 39.19], [-5.29, 6.81, 37.08], [-6.89, 6.26, 36.07], [-6.57, 0.17, 35.03], [-5.28, 6.83, 32.98], [-6.58, 0.21, 30.89], [-6.84, 6.28, 29.98], [-5.24, 6.77, 28.97], [-7.54, 2.94, 39.19], [-6.25, 1.83, 37.08], [-7.85, 1.27, 36.07], [-7.53, 2.93, 35.03], [-6.25, 1.82, 32.98], [-7.52, 2.86, 30.92], [-7.85, 1.21, 29.73], [-6.26, 1.92, 28.91], [-2.72, 4.6, 39.19], [-1.44, 3.49, 37.08], [-3.04, 2.93, 36.07], [-2.72, 4.59, 35.03], [-1.43, 3.47, 32.98], [-2.77, 4.56, 30.97], [-3.03, 2.94, 29.81], [-1.43, 3.71, 28.95], [-3.69, 7.36, 39.19], [-2.4, 6.25, 37.08], [-4.0, 5.7, 36.07], [-3.68, 7.36, 35.03], [-2.41, 6.29, 32.98], [-3.68, 7.41, 30.87], [-3.97, 5.7, 29.89], [-2.28, 6.13, 28.96], [-4.65, 2.38, 39.19], [-3.36, 1.27, 37.08], [-4.97, 0.72, 36.07], [-4.65, 2.38, 35.03], [-3.36, 1.28, 32.97], [-4.64, 2.39, 30.89], [-5.0, 0.74, 29.81], [-3.4, 1.26, 28.93], [-13.31, 4.04, 39.19], [-12.02, 2.93, 37.08], [-0.16, 2.38, 36.07], [-13.31, 4.04, 35.03], [-12.03, 2.93, 32.98], [-13.23, 4.03, 30.93], [-0.19, 2.44, 29.84], [-12.04, 2.91, 28.92], [-0.8, 6.81, 39.19], [-12.99, 5.7, 37.08], [-1.12, 5.15, 36.07], [-0.8, 6.81, 35.03], [-12.96, 5.72, 32.97], [-0.78, 6.9, 30.93], [-1.11, 5.17, 30.18], [-13.19, 5.63, 28.89], [-1.76, 1.83, 39.19], [-0.48, 0.72, 37.08], [-2.08, 0.17, 36.07], [-1.76, 1.83, 35.03], [-0.48, 0.74, 32.98], [-1.77, 1.82, 30.86], [-2.07, 0.16, 29.78], [-0.43, 0.77, 28.92], [-11.38, 6.26, 39.19], [-10.1, 5.15, 37.08], [-11.7, 4.59, 36.07], [-11.38, 6.26, 35.03], [-10.14, 5.16, 32.98], [-11.41, 6.23, 30.85], [-11.69, 4.62, 29.74], [-9.91, 5.15, 28.95], [-12.35, 1.27, 39.19], [-11.06, 0.17, 37.08], [-12.66, 7.36, 36.07], [-12.34, 1.27, 35.03], [-11.07, 0.16, 32.96], [-12.37, 1.28, 30.89], [-12.67, 7.33, 29.79], [-11.08, 0.23, 28.95]], "relaxed_positions_A": [[-4.43, 1.43, 6.89], [-5.56, 0.0, 7.9], [-2.73, 2.03, 8.15], [-0.51, 1.35, 8.53], [-3.08, 4.16, 9.04], [-3.39, 7.59, 8.94], [-4.13, 1.98, 10.37], [-5.71, 4.25, 10.56], [-5.7, 7.42, 10.4], [-0.93, 5.77, 10.59], [-3.76, 0.01, 10.84], [-3.81, 3.9, 10.79], [-6.82, 1.97, 10.85], [-1.81, 3.63, 11.3], [-1.85, 0.26, 11.24], [-3.49, 5.85, 11.24], [-4.07, 3.63, 12.77], [-4.16, 0.29, 12.74], [-0.6, 5.84, 12.79], [-0.37, 1.94, 13.21], [-5.04, 5.81, 13.4], [-1.68, 0.0, 13.86], [-1.68, 3.87, 13.86], [-5.05, 1.94, 14.31], [-2.99, 5.81, 14.51], [-2.78, 1.94, 14.83], [-5.94, 4.14, 15.04], [-5.94, 7.48, 15.04], [-6.59, 1.94, 16.57], [-1.51, 4.14, 16.6], [-1.51, 7.48, 16.6], [-3.37, 5.81, 16.81], [-6.31, 0.0, 16.98], [-6.31, 3.87, 16.98], [-2.52, 1.94, 17.15], [-4.38, 3.61, 17.36], [-4.38, 0.27, 17.36], [-6.04, 5.81, 17.38], [-6.68, 3.61, 18.92], [-6.68, 0.27, 18.92], [-3.11, 5.81, 19.13], [-2.9, 1.94, 19.45], [-0.84, 5.81, 19.64], [-4.21, 0.0, 20.1], [-4.21, 3.87, 20.1], [-0.85, 1.94, 20.56], [-5.55, 5.77, 20.8], [-5.29, 1.98, 21.19], [-1.74, 4.17, 21.26], [-1.83, 7.52, 21.18], [-2.41, 1.97, 22.79], [-4.04, 4.11, 22.83], [-4.09, 7.49, 22.6], [-5.82, 5.85, 23.1], [-2.09, 7.74, 23.15], [-2.14, 3.88, 23.15], [-4.97, 1.83, 23.42], [-0.18, 3.48, 23.57], [-0.19, 0.37, 23.38], [-1.72, 5.85, 23.54], [-2.38, 3.86, 25.13], [-2.91, 0.21, 24.88], [-5.37, 5.46, 25.43], [-3.2, 5.95, 25.93], [-7.04, 4.06, 26.07], [-1.24, 5.14, 27.59], [-11.17, 1.43, 6.89], [-12.29, 0.0, 7.9], [-9.46, 2.03, 8.15], [-7.25, 1.35, 8.53], [-9.82, 4.16, 9.04], [-10.12, 7.59, 8.94], [-10.87, 1.98, 10.37], [-12.45, 4.25, 10.56], [-12.44, 7.42, 10.4], [-7.66, 5.77, 10.59], [-10.5, 0.01, 10.84], [-10.55, 3.9, 10.79], [-0.09, 1.97, 10.85], [-8.54, 3.63, 11.3], [-8.59, 0.26, 11.24], [-10.23, 5.85, 11.24], [-10.8, 3.63, 12.77], [-10.89, 0.29, 12.74], [-7.34, 5.84, 12.79], [-7.11, 1.94, 13.21], [-11.78, 5.81, 13.4], [-8.42, 0.0, 13.86], [-8.42, 3.87, 13.86], [-11.79, 1.94, 14.31], [-9.73, 5.81, 14.51], [-9.51, 1.94, 14.83], [-12.67, 4.14, 15.04], [-12.67, 7.48, 15.04], [-13.32, 1.94, 16.57], [-8.25, 4.14, 16.6], [-8.25, 7.48, 16.6], [-10.1, 5.81, 16.81], [-13.05, 0.0, 16.98], [-13.05, 3.87, 16.98], [-9.26, 1.94, 17.15], [-11.11, 3.61, 17.36], [-11.11, 0.27, 17.36], [-12.77, 5.81, 17.38], [-13.42, 3.61, 18.92], [-13.42, 0.27, 18.92], [-9.85, 5.81, 19.13], [-9.63, 1.94, 19.45], [-7.57, 5.81, 19.64], [-10.94, 0.0, 20.1], [-10.94, 3.87, 20.1], [-7.58, 1.94, 20.56], [-12.3, 5.74, 20.79], [-12.01, 1.97, 21.16], [-8.41, 4.19, 21.32], [-8.58, 7.53, 21.18], [-9.12, 1.99, 22.8], [-10.76, 4.12, 22.81], [-10.83, 7.47, 22.55], [-12.59, 5.81, 23.08], [-8.82, 7.73, 23.14], [-8.87, 3.89, 23.19], [-11.66, 1.8, 23.38], [-6.91, 3.53, 23.72], [-6.93, 0.38, 23.36], [-8.43, 5.87, 23.58], [-9.19, 3.96, 25.16], [-9.76, 0.26, 24.81], [-12.24, 5.3, 25.38], [-10.17, 6.04, 25.92], [-0.22, 3.68, 25.98], [-8.42, 5.57, 27.61], [-10.45, 3.47, 39.22], [-9.16, 2.37, 37.11], [-10.76, 1.81, 36.1], [-10.44, 3.47, 35.07], [-9.17, 2.37, 33.03], [-10.48, 3.49, 30.97], [-10.76, 1.82, 29.98], [-9.19, 2.34, 28.96], [-8.52, 5.69, 39.22], [-7.24, 4.58, 37.11], [-8.84, 4.03, 36.1], [-8.52, 5.69, 35.07], [-7.23, 4.55, 33.04], [-8.54, 5.7, 31.1], [-8.84, 3.96, 30.06], [-7.35, 4.66, 29.06], [-9.48, 0.71, 39.22], [-8.2, 7.35, 37.11], [-9.8, 6.79, 36.1], [-9.48, 0.71, 35.07], [-8.18, 7.39, 33.04], [-9.44, 0.71, 30.94], [-9.84, 6.8, 29.96], [-8.23, 7.13, 28.95], [-5.63, 5.14, 39.22], [-4.35, 4.03, 37.11], [-5.95, 3.47, 36.1], [-5.63, 5.13, 35.07], [-4.37, 4.02, 33.05], [-5.62, 5.14, 31.0], [-5.99, 3.49, 29.94], [-4.38, 4.0, 28.99], [-6.6, 0.15, 39.22], [-5.31, 6.79, 37.11], [-6.91, 6.24, 36.1], [-6.59, 0.15, 35.07], [-5.31, 6.81, 33.02], [-6.61, 0.18, 30.93], [-6.89, 6.25, 30.03], [-5.29, 6.77, 28.97], [-7.56, 2.92, 39.22], [-6.27, 1.81, 37.11], [-7.88, 1.26, 36.1], [-7.56, 2.92, 35.07], [-6.27, 1.8, 33.03], [-7.55, 2.85, 30.97], [-7.86, 1.2, 29.77], [-6.22, 1.87, 28.94], [-2.75, 4.58, 39.22], [-1.46, 3.47, 37.11], [-3.07, 2.92, 36.1], [-2.75, 4.58, 35.07], [-1.46, 3.44, 33.02], [-2.81, 4.56, 31.03], [-3.06, 2.92, 29.88], [-1.45, 3.66, 29.0], [-3.71, 7.35, 39.22], [-2.43, 6.24, 37.11], [-4.03, 5.69, 36.1], [-3.71, 7.35, 35.07], [-2.44, 6.26, 33.03], [-3.67, 7.36, 30.92], [-4.01, 5.68, 29.92], [-2.3, 6.12, 29.0], [-4.67, 2.37, 39.22], [-3.39, 1.26, 37.11], [-4.99, 0.71, 36.1], [-4.67, 2.37, 35.07], [-3.37, 1.26, 33.01], [-4.66, 2.36, 30.97], [-5.0, 0.71, 29.91], [-3.45, 1.26, 28.91], [-13.33, 4.03, 39.22], [-12.05, 2.92, 37.11], [-0.18, 2.37, 36.1], [-13.33, 4.03, 35.07], [-12.04, 2.91, 33.04], [-13.27, 4.02, 31.0], [-0.21, 2.4, 29.91], [-12.08, 2.86, 28.97], [-0.82, 6.8, 39.22], [-13.01, 5.69, 37.11], [-1.14, 5.13, 36.1], [-0.82, 6.79, 35.07], [-12.99, 5.72, 33.03], [-0.8, 6.87, 30.99], [-1.15, 5.14, 30.21], [-13.23, 5.61, 28.94], [-1.79, 1.81, 39.22], [-0.5, 0.71, 37.11], [-2.1, 0.15, 36.1], [-1.78, 1.81, 35.07], [-0.52, 0.73, 33.04], [-1.8, 1.81, 30.9], [-2.1, 0.16, 29.82], [-0.43, 0.73, 28.95], [-11.41, 6.24, 39.22], [-10.12, 5.13, 37.11], [-11.73, 4.58, 36.1], [-11.41, 6.24, 35.07], [-10.18, 5.14, 33.03], [-11.43, 6.19, 30.87], [-11.7, 4.58, 29.76], [-9.92, 5.13, 28.98], [-12.37, 1.26, 39.22], [-11.09, 0.15, 37.11], [-12.69, 7.35, 36.1], [-12.37, 1.26, 35.07], [-11.07, 0.12, 33.01], [-12.39, 1.26, 30.99], [-12.69, 7.31, 29.86], [-11.11, 0.24, 28.97]], "largest_force_eV_per_A": 0.026}, "run_times": ["structure search with the learned potential PET-MAD and D3 (244 atoms): 882 s on 16 vCPUs (AMD EPYC).", "r²SCAN+rVV10 potentials and edges of a bulk crystal in our DFT code (22 atoms): 7 s on 16 vCPUs (AMD EPYC).", "HSE06 band edges of a bulk crystal in our DFT code (22 atoms): 7 s on 60 vCPUs (AMD EPYC).", "r²SCAN+rVV10 relaxation of a slab in our DFT code, 7 runs (112 to 244 atoms): 107 to 1,272 s each on 16 vCPUs (AMD EPYC, Intel Xeon).", "r²SCAN+rVV10 single point of a slab in our DFT code, 3 runs (244 atoms): 453 to 458 s each on 60 vCPUs (AMD EPYC).", "r²SCAN+rVV10 single point of a slab in our DFT code, 4 runs (112 to 132 atoms): 95 to 478 s each on 16 vCPUs (AMD EPYC, Intel Xeon)."]}